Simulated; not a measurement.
{"material": "P6₃/mmc V₂AlC(0001) on P4/nmm NdSF(001)", "family": "metals on semiconductors and insulators", "design": {"substrate": "NdSF", "film": "V2AlC", "fit": 1}, "method": "One abrupt interface between two stoichiometric slabs in vacuum, at 0 K, with the film strained to the substrate. Indices are on the axes of each space group's standard setting. Each crystal was relaxed beforehand in r²SCAN+rVV10 in VASP. The learned potential PET-MAD ranked its faces and endings, and with D3 chose the arrangement, and but for magnetic metals and some other magnets set the film's thinning and inner displacements and each slab's far face, which DFT holds as they are. r²SCAN+rVV10 in our DFT code (PAW, 480 eV, dipole correction) relaxed up to 6 Å on each side of the interface, and the same atoms of each slab alone, for up to three pairs of endings. The values are those of the pair with the highest work of separation less the cost of its two cuts, which is the potential's less what the bare slabs gain in DFT. Band edges are those of the unstrained bulk crystals in HSE06, plus any spin–orbit shift from r²SCAN in VASP, lined up by the atoms' potentials in each slab's middle, and followed to the interface along any field there.", "check_against_measurements": {"summary": "The barriers were compared with published measurements on 249 pairs, whatever face was measured and with a pair's two barriers related by its measured gap, and were 0.45 eV off for electrons and 0.53 for holes (root mean square), with the largest misses on wide gaps. Their differences between two substrates under one metal beat predicting none, though for electrons only narrowly without the gaps of over 5 eV, but those between two metals on one substrate didn't: they were 0.44 eV off against 0.38, though 70% of those measured at 0.2 eV or more had the right sign. The works were compared with those of 62 pairs, mostly from liquid drops on ceramics or glass and then raised by 28% (the median by which the solid metals' calculated surface energies exceed their liquids' measured surface tensions), and were 0.76 J/m² too high on average, most of all on nitrides, SiC and diamond, and their differences were worse than predicting none (1.04 against 0.54 J/m²). The dipole is unchecked. Where two metals' barriers were calculated to differ by 0.65 eV or more, the measured difference was typically a third of that, so a ranking of metals is the calculation's, and may not hold in real contacts. The 25 electron barriers that were calculated at 0.6 eV or less, with 1.5 eV or more for holes, were 0.5 eV too low on average. About a fifth of the library was added after this comparison: most of its magnets, ordered alloys and semimetals, every crystal of over 24 atoms, and those with Pr, Nd or a noble gas. Eleven electron barriers with those metals, seven of them Cr's, were then 0.77 eV off, or 0.43 without Cr on BN, which was 2.2 eV too low. Three more were stopped unfinished.", "properties": {"electron barrier": {"bar": "missed, with an error in a change of substrate of 0.63 eV, against a bar of 0.40 and 1.31 for predicting no change", "least_change_taken_as_resolved": "0.65 eV"}, "hole barrier": {"bar": "missed, with an error in a change of substrate of 0.80 eV, against a bar of 0.40 and 1.71 for predicting no change", "least_change_taken_as_resolved": "0.8 eV"}}, "failed": {"a barrier's change between two metals on one substrate": "an error of 0.44 eV, against a bar of 0.40 and 0.38 for predicting no change", "work of separation": "an error in a change of 1.04 J/m², against a bar of 0.45 and 0.54 for predicting no change"}}, "known_limit": "Against measurements of liquid metals on crystals with a gap, this method's works of separation did worse than predicting no change. They are those of ideal, clean faces, and can be many times the measured ones, above all on diamond, SiC and nitrides.", "warnings": ["The 4f electrons of Nd are held in the core, as for a trivalent atom, by pslibrary's PAW files with an added f projector that was set by agreement with VASP.", "In real NdSF, 4f levels can lie inside this gap, which may then be narrower, and neither code has them.", "Nothing tests how far the two crystals would react in time, or whether this interface could be grown. Other faces, endings or oxygen contents can give very different values."], "caution": "Some of these results are doubtful; see the notes after them.", "substrate": {"formula": "NdSF", "space_group": "P4/nmm", "lattice_lengths_A": [3.932, 3.932, 6.899], "face": "(001)", "cells_in_the_ending": 1, "outer_planes_before_relaxing": "S, Nd at 0.9 Å, F₂ at 2.4 Å", "on_the_relaxed_bare_face": "each element's outermost atom lies at a depth of 0.0 Å for S, 0.9 Å for Nd and 2.5 Å for F", "hse06_gap_eV": 2.05, "r2scan_rvv10_gap_without_spin_orbit_coupling_eV": 1.61, "spin_orbit_coupling_included": true, "bare_ionisation_energy_eV": 6.93, "bare_electron_affinity_eV": 4.88}, "film": {"formula": "V2AlC", "space_group": "P6_3/mmc", "lattice_lengths_A": [2.88, 2.88, 13.097], "face": "(0001)", "cells_in_the_ending": 1, "outer_planes_before_relaxing": "V, C at 1.1 Å, V at 2.3 Å", "on_the_relaxed_bare_face": "each element's outermost atom lies at a depth of 0.0 Å for V, 1.0 Å for C and 4.4 Å for Al", "note": "The lattice lengths are the unstrained crystal's, and the bare levels the strained film's.", "bare_work_function_eV": 4.88}, "fit": "15 cells of V₂AlC(0001) on 7 of NdSF(001), with [1-210] along [120], in 108.2 Å² and 246 atoms; the film is strained by +2.2% and −1.7% in the plane and −0.1% along its normal", "values": {"electron_barrier_eV": -0.25, "hole_barrier_eV": 2.3, "work_of_separation_J_per_m2": 2.45, "shortest_distance_across_A": 2.34, "interface_dipole_eV": 0.25}, "standard_errors": {"electron_barrier_eV": 0.25, "hole_barrier_eV": 0.25, "interface_dipole_eV": 0.25}, "definitions": {"electron_barrier_eV": "The substrate's conduction edge less the Fermi level.", "hole_barrier_eV": "The Fermi level less the substrate's valence edge.", "work_of_separation_J_per_m2": "The energy to part the interface into two relaxed slabs, with the film still strained.", "shortest_distance_across_A": "The shortest distance between an atom of the substrate and one of the film.", "interface_dipole_eV": "How far joining raises the film's levels against the substrate's, from where a common vacuum level puts them.", "standard_errors": "Rough allowances for tied endings, a field in a slab, charge in r²SCAN's bands or a semimetal's gap on the k-mesh. They aren't statistical, and leave out the method's own error."}, "search": ["the learned potential PET-MAD, with D3's dispersion, relaxed 32 placings of 2 pairs of endings, and has a work of separation of 2.80 J/m² for this one", "NdSF ends, before relaxing and in one cell of its face, in S, Nd at 0.9 Å, F₂ at 2.4 Å", "V₂AlC ends, before relaxing and in one cell of its face, in V, C at 1.1 Å, V at 2.3 Å", "the potential has no spin, and was given La in place of Nd"], "other_endings": [], "bonding": "shortest distance across 2.34 Å (V–S, the film's atom first); contacts within 1.17 times their covalent radii and 0.7 Å of both atoms' shortest: V–S 17.6 per nm² at 2.34–2.91 Å, V–Nd 2.8 per nm² at 3.18–3.27 Å", "structure": {"cell_A": [[3.932, 7.864, 0.0], [-11.796, 3.932, 0.0], [0.0, 0.0, 46.08]], "symbols": "S Nd F F Nd S S Nd F F Nd S S Nd F F Nd S S Nd F F Nd S S Nd F F Nd S S Nd F F Nd S S Nd F F Nd S S Nd F F Nd S S Nd F F Nd S S Nd F F Nd S S Nd F F Nd S S Nd F F Nd S S Nd F F Nd S S Nd F F Nd S S Nd F F Nd S S Nd F F Nd S S Nd F F Nd S S Nd F F Nd S S Nd F F Nd S S Nd F F Nd S S Nd F F Nd S Al V C V Al V C V Al V C V Al V C V Al V C V Al V C V Al V C V Al V C V Al V C V Al V C V Al V C V Al V C V Al V C V Al V C V Al V C V Al V C V Al V C V Al V C V Al V C V Al V C V Al V C V Al V C V Al V C V Al V C V Al V C V Al V C V Al V C V Al V C V Al V C V Al V C V", "substrate_atoms": 126, "positions_from_the_learned_potential_A": [[-5.89, 3.93, 6.92], [-7.86, 5.89, 7.88], [-7.86, 3.93, 9.53], [-5.89, 5.89, 9.53], [-5.9, 3.93, 11.17], [-7.86, 5.9, 12.07], [-5.9, 3.93, 14.12], [-7.86, 5.9, 14.97], [-7.86, 3.93, 16.55], [-5.9, 5.9, 16.55], [-5.9, 3.93, 18.12], [-7.86, 5.9, 18.97], [-5.9, 3.93, 21.02], [-7.85, 5.91, 21.84], [-7.84, 3.93, 23.54], [-5.9, 5.95, 23.57], [-5.9, 3.94, 25.02], [-7.7, 5.85, 26.26], [-5.89, 7.86, 6.92], [-7.86, 9.82, 7.88], [-7.86, 7.86, 9.53], [-5.89, 9.83, 9.53], [-5.9, 7.86, 11.17], [-7.86, 9.83, 12.07], [-5.9, 7.86, 14.12], [-7.86, 9.83, 14.97], [-7.86, 7.86, 16.55], [-5.9, 9.83, 16.55], [-5.9, 7.86, 18.12], [-7.86, 9.83, 18.97], [-5.9, 7.86, 21.02], [-7.87, 9.85, 21.89], [-7.82, 7.93, 23.64], [-5.85, 9.87, 23.64], [-5.88, 7.95, 25.18], [-7.77, 10.19, 26.4], [-1.96, 3.93, 6.92], [-3.93, 5.89, 7.88], [-3.93, 3.93, 9.53], [-1.96, 5.89, 9.53], [-1.97, 3.93, 11.17], [-3.93, 5.9, 12.07], [-1.97, 3.93, 14.12], [-3.93, 5.9, 14.97], [-3.93, 3.93, 16.55], [-1.97, 5.9, 16.55], [-1.97, 3.93, 18.12], [-3.93, 5.9, 18.97], [-1.97, 3.93, 21.02], [-3.93, 5.9, 21.86], [-3.95, 3.92, 23.53], [-1.99, 5.85, 23.63], [-2.05, 3.82, 25.13], [-4.12, 5.83, 26.27], [-1.96, 7.86, 6.92], [-3.93, 9.82, 7.88], [-3.93, 7.86, 9.53], [-1.96, 9.83, 9.53], [-1.97, 7.86, 11.17], [-3.93, 9.83, 12.07], [-1.97, 7.86, 14.12], [-3.93, 9.83, 14.97], [-3.93, 7.86, 16.55], [-1.97, 9.83, 16.55], [-1.97, 7.86, 18.12], [-3.93, 9.83, 18.97], [-1.97, 7.86, 21.02], [-3.93, 9.82, 21.86], [-3.92, 7.86, 23.64], [-1.96, 9.77, 23.59], [-1.97, 7.77, 25.19], [-3.7, 9.89, 26.33], [-9.83, 3.93, 6.92], [0.01, 1.96, 7.88], [-7.86, 11.79, 9.53], [-9.83, 5.89, 9.53], [-9.83, 3.93, 11.17], [0.0, 1.97, 12.07], [-9.83, 3.93, 14.12], [0.0, 1.97, 14.97], [0.0, 0.0, 16.55], [-9.83, 5.9, 16.55], [-9.83, 3.93, 18.12], [0.0, 1.97, 18.97], [-9.83, 3.93, 21.02], [0.0, 1.96, 21.9], [-7.86, 11.75, 23.55], [-9.72, 5.93, 23.53], [-9.74, 4.04, 25.17], [0.01, 1.96, 25.8], [-9.83, 7.86, 6.92], [0.01, 5.89, 7.88], [0.01, 3.93, 9.53], [1.97, 5.89, 9.53], [-9.83, 7.86, 11.17], [0.0, 5.9, 12.07], [1.97, 3.93, 14.12], [0.0, 5.9, 14.97], [0.0, 3.93, 16.55], [1.97, 5.9, 16.55], [1.97, 3.93, 18.12], [0.0, 5.9, 18.97], [1.97, 3.93, 21.02], [0.0, 5.88, 21.89], [-0.0, 3.96, 23.55], [1.96, 5.9, 23.69], [-9.77, 7.83, 25.19], [-0.11, 5.44, 26.44], [1.97, 7.86, 6.92], [-3.93, 1.96, 7.88], [0.01, 7.86, 9.53], [-1.96, 1.96, 9.53], [1.97, 7.86, 11.17], [-3.93, 1.97, 12.07], [1.97, 7.86, 14.12], [-3.93, 1.97, 14.97], [0.0, 7.86, 16.55], [-1.97, 1.97, 16.55], [1.97, 7.86, 18.12], [-3.93, 1.97, 18.97], [1.97, 7.86, 21.02], [-3.94, 1.95, 21.84], [-0.03, 7.79, 23.67], [-2.07, 1.92, 23.53], [1.93, 7.9, 25.21], [-4.11, 2.11, 26.31], [-5.94, 4.72, 39.16], [-4.45, 4.03, 36.96], [-4.53, 5.69, 35.84], [-5.93, 4.73, 34.71], [-4.42, 4.03, 32.56], [-5.92, 4.71, 30.34], [-4.54, 5.68, 29.28], [-4.38, 4.05, 28.06], [-8.83, 4.46, 39.16], [-7.33, 3.76, 36.96], [-7.42, 5.43, 35.84], [-8.81, 4.46, 34.71], [-7.31, 3.77, 32.56], [-8.8, 4.45, 30.39], [-7.42, 5.42, 29.27], [-7.4, 3.77, 28.08], [-1.49, 2.63, 39.16], [0.01, 1.93, 36.96], [-0.08, 3.59, 35.84], [-1.47, 2.63, 34.71], [0.03, 1.93, 32.56], [-1.47, 2.63, 30.39], [-0.07, 3.58, 29.29], [0.0, 1.91, 28.12], [-4.37, 2.37, 39.16], [-2.88, 1.67, 36.96], [-2.96, 3.33, 35.84], [-4.35, 2.37, 34.71], [-2.85, 1.67, 32.56], [-4.37, 2.4, 30.37], [-2.94, 3.35, 29.24], [-2.87, 1.66, 28.21], [-3.32, 9.97, 39.16], [-1.83, 9.27, 36.96], [-5.84, 3.07, 35.84], [-3.3, 9.97, 34.71], [-1.8, 9.27, 32.56], [-3.28, 9.99, 30.38], [-5.85, 3.09, 29.16], [-1.84, 9.3, 28.07], [-6.2, 9.7, 39.16], [-4.71, 9.01, 36.96], [-4.79, 10.67, 35.84], [-6.19, 9.71, 34.71], [-4.69, 9.01, 32.56], [-6.17, 9.67, 30.44], [-4.81, 10.67, 29.27], [-4.71, 9.02, 28.23], [0.09, 0.27, 39.16], [-10.22, 3.5, 36.96], [-10.3, 5.16, 35.84], [0.1, 0.27, 34.71], [-10.19, 3.5, 32.56], [0.11, 0.29, 30.44], [-10.31, 5.14, 29.26], [-6.39, 11.29, 28.24], [1.14, 7.87, 39.16], [2.63, 7.17, 36.96], [-1.39, 0.97, 35.84], [1.15, 7.87, 34.71], [2.65, 7.17, 32.56], [1.14, 7.9, 30.42], [-1.37, 0.96, 29.28], [2.68, 7.12, 28.25], [-1.75, 7.61, 39.16], [-0.25, 6.91, 36.96], [-0.34, 8.57, 35.84], [-1.73, 7.61, 34.71], [-0.23, 6.91, 32.56], [-1.73, 7.66, 30.39], [-0.35, 8.6, 29.27], [-0.24, 6.92, 28.21], [-4.63, 7.35, 39.16], [-3.14, 6.65, 36.96], [-3.22, 8.31, 35.84], [-4.62, 7.35, 34.71], [-3.11, 6.65, 32.56], [-4.63, 7.34, 30.4], [-3.22, 8.32, 29.27], [-3.16, 6.64, 28.23], [-7.51, 7.08, 39.16], [-6.02, 6.38, 36.96], [-6.1, 8.05, 35.84], [-7.5, 7.08, 34.71], [-6.0, 6.39, 32.56], [-7.49, 7.06, 30.41], [-6.12, 8.01, 29.27], [-6.02, 6.36, 28.08], [2.71, 5.51, 39.16], [-7.59, 8.74, 36.96], [-7.68, 10.41, 35.84], [2.72, 5.51, 34.71], [-7.57, 8.75, 32.56], [2.71, 5.48, 30.46], [-7.69, 10.37, 29.42], [-7.61, 8.75, 28.22], [-0.18, 5.25, 39.16], [1.32, 4.55, 36.96], [1.23, 6.21, 35.84], [-0.16, 5.25, 34.71], [1.34, 4.55, 32.56], [-0.16, 5.26, 30.46], [1.24, 6.23, 29.34], [1.28, 4.59, 28.25], [-3.06, 4.99, 39.16], [-1.56, 4.29, 36.96], [-1.65, 5.95, 35.84], [-3.04, 4.99, 34.71], [-1.54, 4.29, 32.56], [-3.05, 4.98, 30.4], [-1.64, 5.98, 29.33], [-1.48, 4.37, 28.23], [1.4, 2.89, 39.16], [-8.9, 6.12, 36.96], [-8.99, 7.78, 35.84], [1.41, 2.89, 34.71], [-8.88, 6.12, 32.56], [1.4, 2.87, 30.41], [-9.0, 7.77, 29.31], [-8.91, 6.12, 28.22]], "relaxed_positions_A": [[-5.89, 3.93, 6.92], [-7.86, 5.89, 7.88], [-7.86, 3.93, 9.53], [-5.89, 5.89, 9.53], [-5.9, 3.93, 11.17], [-7.86, 5.9, 12.07], [-5.9, 3.93, 14.12], [-7.86, 5.9, 14.97], [-7.86, 3.93, 16.55], [-5.9, 5.9, 16.55], [-5.9, 3.93, 18.12], [-7.86, 5.9, 18.97], [-5.9, 3.93, 21.02], [-7.85, 5.91, 21.81], [-7.84, 3.91, 23.43], [-5.92, 5.95, 23.47], [-5.91, 3.95, 24.9], [-7.73, 5.9, 25.99], [-5.89, 7.86, 6.92], [-7.86, 9.82, 7.88], [-7.86, 7.86, 9.53], [-5.89, 9.83, 9.53], [-5.9, 7.86, 11.17], [-7.86, 9.83, 12.07], [-5.9, 7.86, 14.12], [-7.86, 9.83, 14.97], [-7.86, 7.86, 16.55], [-5.9, 9.83, 16.55], [-5.9, 7.86, 18.12], [-7.86, 9.83, 18.97], [-5.9, 7.86, 21.02], [-7.86, 9.85, 21.85], [-7.84, 7.99, 23.54], [-5.83, 9.88, 23.55], [-5.9, 7.93, 25.02], [-7.73, 10.22, 26.21], [-1.96, 3.93, 6.92], [-3.93, 5.89, 7.88], [-3.93, 3.93, 9.53], [-1.96, 5.89, 9.53], [-1.97, 3.93, 11.17], [-3.93, 5.9, 12.07], [-1.97, 3.93, 14.12], [-3.93, 5.9, 14.97], [-3.93, 3.93, 16.55], [-1.97, 5.9, 16.55], [-1.97, 3.93, 18.12], [-3.93, 5.9, 18.97], [-1.97, 3.93, 21.02], [-3.93, 5.9, 21.84], [-3.97, 3.93, 23.44], [-2.01, 5.84, 23.55], [-2.06, 3.81, 24.98], [-4.14, 5.84, 26.07], [-1.96, 7.86, 6.92], [-3.93, 9.82, 7.88], [-3.93, 7.86, 9.53], [-1.96, 9.83, 9.53], [-1.97, 7.86, 11.17], [-3.93, 9.83, 12.07], [-1.97, 7.86, 14.12], [-3.93, 9.83, 14.97], [-3.93, 7.86, 16.55], [-1.97, 9.83, 16.55], [-1.97, 7.86, 18.12], [-3.93, 9.83, 18.97], [-1.97, 7.86, 21.02], [-3.93, 9.82, 21.84], [-3.93, 7.86, 23.54], [-1.95, 9.78, 23.48], [-1.95, 7.78, 25.04], [-3.68, 9.87, 26.14], [-9.83, 3.93, 6.92], [0.01, 1.96, 7.88], [-7.86, 11.79, 9.53], [-9.83, 5.89, 9.53], [-9.83, 3.93, 11.17], [0.0, 1.97, 12.07], [-9.83, 3.93, 14.12], [0.0, 1.97, 14.97], [0.0, 0.0, 16.55], [-9.83, 5.9, 16.55], [-9.83, 3.93, 18.12], [0.0, 1.97, 18.97], [-9.83, 3.93, 21.02], [-0.0, 1.96, 21.86], [-7.85, 11.76, 23.41], [-9.7, 5.94, 23.42], [-9.74, 4.05, 24.98], [0.01, 1.96, 25.6], [-9.83, 7.86, 6.92], [0.01, 5.89, 7.88], [0.01, 3.93, 9.53], [1.97, 5.89, 9.53], [-9.83, 7.86, 11.17], [0.0, 5.9, 12.07], [1.97, 3.93, 14.12], [0.0, 5.9, 14.97], [0.0, 3.93, 16.55], [1.97, 5.9, 16.55], [1.97, 3.93, 18.12], [0.0, 5.9, 18.97], [1.97, 3.93, 21.02], [-0.0, 5.88, 21.86], [-0.01, 3.97, 23.42], [1.96, 5.9, 23.63], [-9.81, 7.82, 25.02], [-0.14, 5.42, 26.26], [1.97, 7.86, 6.92], [-3.93, 1.96, 7.88], [0.01, 7.86, 9.53], [-1.96, 1.96, 9.53], [1.97, 7.86, 11.17], [-3.93, 1.97, 12.07], [1.97, 7.86, 14.12], [-3.93, 1.97, 14.97], [0.0, 7.86, 16.55], [-1.97, 1.97, 16.55], [1.97, 7.86, 18.12], [-3.93, 1.97, 18.97], [1.97, 7.86, 21.02], [-3.95, 1.95, 21.81], [-0.02, 7.75, 23.58], [-2.11, 1.92, 23.44], [1.95, 7.92, 25.06], [-4.12, 2.03, 26.07], [-5.93, 4.73, 38.98], [-4.43, 4.03, 36.78], [-4.52, 5.7, 35.66], [-5.91, 4.73, 34.53], [-4.41, 4.04, 32.38], [-5.92, 4.72, 30.16], [-4.55, 5.68, 29.1], [-4.37, 4.06, 27.88], [-8.81, 4.47, 38.98], [-7.32, 3.77, 36.78], [-7.4, 5.43, 35.66], [-8.79, 4.47, 34.53], [-7.29, 3.77, 32.38], [-8.8, 4.46, 30.2], [-7.42, 5.42, 29.06], [-7.38, 3.75, 27.93], [-1.47, 2.64, 38.98], [0.02, 1.94, 36.78], [-0.06, 3.6, 35.66], [-1.45, 2.64, 34.53], [0.05, 1.94, 32.38], [-1.46, 2.64, 30.22], [-0.07, 3.59, 29.1], [-0.02, 1.91, 27.94], [-4.35, 2.37, 38.98], [-2.86, 1.68, 36.78], [-2.94, 3.34, 35.66], [-4.34, 2.38, 34.53], [-2.84, 1.68, 32.38], [-4.36, 2.4, 30.2], [-2.94, 3.35, 29.09], [-2.86, 1.69, 28.02], [-3.31, 9.98, 38.98], [-1.81, 9.28, 36.78], [-5.83, 3.08, 35.66], [-3.29, 9.98, 34.53], [-1.79, 9.28, 32.38], [-3.28, 9.99, 30.21], [-5.84, 3.1, 29.01], [-1.86, 9.32, 27.9], [-6.19, 9.71, 38.98], [-4.7, 9.01, 36.78], [-4.78, 10.68, 35.66], [-6.17, 9.71, 34.53], [-4.67, 9.02, 32.38], [-6.17, 9.68, 30.27], [-4.81, 10.66, 29.1], [-4.74, 8.99, 28.06], [0.1, 0.28, 38.98], [-10.2, 3.51, 36.78], [-10.28, 5.17, 35.66], [0.12, 0.28, 34.53], [-10.18, 3.51, 32.38], [0.11, 0.29, 30.25], [-10.31, 5.15, 29.07], [-6.37, 11.3, 28.07], [1.15, 7.88, 38.98], [2.64, 7.18, 36.78], [-1.37, 0.98, 35.66], [1.17, 7.88, 34.53], [2.67, 7.18, 32.38], [1.16, 7.91, 30.24], [-1.37, 0.97, 29.11], [2.66, 7.14, 28.08], [-1.73, 7.62, 38.98], [-0.24, 6.92, 36.78], [-0.32, 8.58, 35.66], [-1.72, 7.62, 34.53], [-0.22, 6.92, 32.38], [-1.72, 7.66, 30.21], [-0.34, 8.61, 29.08], [-0.25, 6.92, 28.05], [-4.62, 7.35, 38.98], [-3.12, 6.66, 36.78], [-3.21, 8.32, 35.66], [-4.6, 7.36, 34.53], [-3.1, 6.66, 32.38], [-4.62, 7.34, 30.23], [-3.22, 8.32, 29.09], [-3.14, 6.64, 28.06], [-7.5, 7.09, 38.98], [-6.01, 6.39, 36.78], [-6.09, 8.06, 35.66], [-7.48, 7.09, 34.53], [-5.98, 6.4, 32.38], [-7.49, 7.06, 30.22], [-6.12, 8.02, 29.1], [-6.02, 6.38, 27.89], [2.72, 5.52, 38.98], [-7.58, 8.75, 36.78], [-7.66, 10.42, 35.66], [2.74, 5.52, 34.53], [-7.56, 8.75, 32.38], [2.71, 5.48, 30.28], [-7.69, 10.36, 29.23], [-7.62, 8.76, 28.05], [-0.16, 5.26, 38.98], [1.33, 4.56, 36.78], [1.25, 6.22, 35.66], [-0.14, 5.26, 34.53], [1.36, 4.56, 32.38], [-0.15, 5.27, 30.28], [1.24, 6.23, 29.16], [1.3, 4.59, 28.07], [-3.04, 5.0, 38.98], [-1.55, 4.3, 36.78], [-1.63, 5.96, 35.66], [-3.03, 5.0, 34.53], [-1.53, 4.3, 32.38], [-3.04, 4.99, 30.23], [-1.63, 5.98, 29.15], [-1.52, 4.36, 28.07], [1.41, 2.9, 38.98], [-8.89, 6.13, 36.78], [-8.97, 7.79, 35.66], [1.43, 2.9, 34.53], [-8.87, 6.13, 32.38], [1.41, 2.88, 30.23], [-8.99, 7.78, 29.13], [-8.94, 6.14, 28.01]], "largest_force_eV_per_A": 0.033}, "notes_on_the_results": {"warnings": ["The Fermi level has reached r²SCAN's own conduction band, whose carriers hold it back, so the barriers are less sure. The edges are read just behind the relaxed atoms.", "A negative barrier's size isn't reliable, since the edges were corrected after the charge had settled, and the k-mesh misses the band's extremum. It means that there is little or no barrier, and that the other is about the gap."]}, "run_times": ["structure search with the learned potential PET-MAD and D3 (246 atoms): 372 s on 16 vCPUs (AMD EPYC).", "r²SCAN+rVV10 potentials and edges of a bulk crystal in our DFT code (6 atoms): 4 s on 16 vCPUs (AMD EPYC).", "HSE06 band edges of a bulk crystal in our DFT code (6 atoms): 16 s on 16 vCPUs (AMD EPYC).", "r²SCAN+rVV10 relaxation of a slab in our DFT code, 3 runs (120 to 246 atoms): 43 to 1,444 s each on 16 vCPUs (AMD EPYC, Intel Xeon).", "r²SCAN+rVV10 single point of a slab in our DFT code (246 atoms): 422 s on 60 vCPUs (Intel Xeon).", "r²SCAN+rVV10 single point of a slab in our DFT code, 2 runs (120 to 126 atoms): 49 to 296 s each on 16 vCPUs (AMD EPYC, Intel Xeon)."]}